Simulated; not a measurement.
{"formula": "FrZnF3", "space_group": "Pm-3m", "property": "Bader charges", "method": {"name": "r²SCAN, with Bader's analysis of the density", "program": "our DFT code", "known_error": "In our tests on over 100 crystals, our DFT code's and VASP's mean charges of an element differed by 0.01 e in the median, and by about 0.3 e at most, in perchlorates, where our DFT code's match a calculation with all the electrons."}, "notes": ["A Bader charge is not an oxidation state: in a salt it's usually smaller, and in an alloy it also counts how the atoms share the space.", "Our own script averages the atoms' charges, and gives any maximum of the density on a bond between two like atoms of a non-metal or metalloid to those atoms.", "The values leave out spin–orbit coupling.", "The remaining notes are on the crystal's structure and ground state.", "Nearly all the compounds of Fr from which the hull is built are copies of like elements' compounds, so a missing competing phase is likelier than usual.", "The gap of a halide in r²SCAN is typically 25 to 35% too narrow, by our tests.", "With spin–orbit coupling a gap in r²SCAN is usually too narrow, so it needn't be nearer the real one than the gap without."], "structure": {"cell": {"a": 4.276}, "sites": [["Fr", "1a", 0, 0, 0], ["Zn", "1b", 0.5, 0.5, 0.5], ["F", "3c", 0, 0.5, 0.5]], "relaxed_in": "r²SCAN", "starting_structure": "a guess, made by putting other elements into another crystal's structure, with its cell estimated from like compounds, by learned potentials and a fit to DFT's volumes"}, "values": {"mean_charges_e": {"Fr": 0.94, "Zn": 1.51, "F": -0.82}, "mean_basin_volumes_Å3": {"Fr": 29.8, "Zn": 9.4, "F": 13.0}}, "ground_state": {"method": "r²SCAN", "program": "our DFT code", "energy_above_hull_meV_per_atom": 80, "magnetic_order": "none"}, "run_times": {"this_property": ["Our DFT code, r²SCAN single point with Bader charges (5 atoms, 500 k-points): 7 s on 4 vCPUs (Intel Xeon)."]}}